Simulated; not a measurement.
{"formula": "Sc5Mn2C7", "space_group": "Cmmm", "property": "Bader charges", "method": {"name": "r²SCAN, with Bader's analysis of the density", "program": "our DFT code", "known_error": "In our tests on over 100 crystals, our DFT code's and VASP's mean charges of an element differed by 0.01 e in the median, and by about 0.3 e at most, in perchlorates, where our DFT code's match a calculation with all the electrons."}, "notes": ["Sites are numbered by element in the order of the structure's list, and are given only where an element's atoms differ by 0.05 e or more.", "A Bader charge is not an oxidation state: in a salt it's usually smaller, and in an alloy it also counts how the atoms share the space.", "Our own script averages the atoms' charges, and gives any maximum of the density on a bond between two like atoms of a non-metal or metalloid to those atoms.", "Electrons between the atoms, as in an electride, count as an atom's unless the density has a maximum there.", "The remaining notes are on the crystal's structure and ground state.", "r²SCAN can give a metal moments that are too large, or that the real one lacks, and can choose the wrong order."], "values": {"mean_charges_e": {"Sc": 1.67, "Mn": 0.76, "C": -1.41}, "charges_of_unlike_sites_e": {"Sc1": 1.74, "Sc2": 1.65, "C1": -1.03, "C2": -1.81, "C3": -0.9, "C4": -1.72}, "mean_basin_volumes_Å3": {"Sc": 10.0, "Mn": 11.8, "C": 13.1}}, "structure": {"cell": {"a": 7.55, "b": 13.481, "c": 3.241}, "sites": [["Sc", "2a", 0, 0, 0], ["Sc", "8q", 0.213, 0.3688, 0.5], ["Mn", "4i", 0, 0.2116, 0], ["C", "2b", 0.5, 0, 0], ["C", "4e", 0.25, 0.25, 0], ["C", "4g", 0.3228, 0, 0], ["C", "4j", 0, 0.1225, 0.5]], "relaxed_in": "r²SCAN", "starting_structure": "a guess, made by putting other elements into another crystal's structure, and relaxing or resizing it with learned potentials"}, "ground_state": {"method": "r²SCAN", "program": "our DFT code", "energy_above_hull_meV_per_atom": 19, "magnetic_order": "antiferromagnetic"}, "run_times": {"this_property": ["Our DFT code, r²SCAN single point with Bader charges (14 atoms, 512 k-points, spin-polarised): 56 s on 16 vCPUs (AMD EPYC)."]}}